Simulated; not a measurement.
{"material": "I4/mmm Ca₄As₂O(001) on I-42d SiO₂(110)", "family": "junctions of semiconductors and insulators", "design": {"substrate": "SiO2 I-42d", "film": "Ca4As2O", "fit": 1}, "method": "One abrupt interface between two stoichiometric slabs in vacuum, at 0 K, with the film strained to the substrate. Indices are on the axes of each space group's standard setting. Each crystal was relaxed beforehand in r²SCAN+rVV10 in VASP. The learned potential PET-MAD ranked its faces and endings, and with D3 chose the arrangement, and but for magnetic metals and some other magnets set the film's thinning and inner displacements and each slab's far face, which DFT holds as they are. r²SCAN+rVV10 in our DFT code (PAW, 480 eV, dipole correction) relaxed up to 6 Å on each side of the interface, and the same atoms of each slab alone, for up to three pairs of endings. The values are those of the pair with the highest work of separation less the cost of its two cuts, which is the potential's less what the bare slabs gain in DFT. That pair's bare substrate is then looked up in a table, made once beforehand, of the slabs that this library's calculations relaxed for the same cut of that face. The lowest in the same cell and on the same k-mesh is taken, unless one on another mesh, or in a smaller cell that tiles this one, is clearly lower. Any with more paired anions is passed over. The table's slab is run as it stands, in this cell and on this k-mesh, and here it's 0.97 J/m² lower than the search's own. So the work of separation, the substrate's bare levels and the dipole are that slab's. The bare film is the search's own, and may not be its lowest. The field that carries the joined cell's band edges to the interface is still fitted with the search's own slab. Band edges are those of the unstrained bulk crystals in HSE06, plus any spin–orbit shift, lined up by the atoms' potentials in each slab's middle, and followed to the interface along any field there. The spin–orbit shifts of Ca₄As₂O are from r²SCAN in VASP.", "check_against_measurements": {"summary": "The valence offsets were compared with published measurements on 103 pairs, whatever face was measured, and the conduction offsets on 40, many of them derived from measured gaps. They were 0.91 and 0.93 eV off (root mean square). Half of the valence offsets were within 0.38 eV, but 19 missed by over 1 eV, and the worst by 3.9 eV. Sorted afterwards, those with a face that is said to be made neutral by a partly filled plane, or with a warning of a field, did no better than predicting no change, and those with a gap of over 6 eV were about 1.2 eV off. The work and the dipole are unchecked. About a fifth of the library was added after this comparison: most of its magnets, ordered alloys and semimetals, every crystal of over 24 atoms, and those with Pr, Nd or a noble gas.", "properties": {"valence offset": {"bar": "missed, with a mean error in a change of 0.92 eV, against a bar of 0.35 and 1.76 for predicting no change", "least_change_taken_as_resolved": "0.95 eV"}, "conduction offset": {"bar": "missed, with a mean error in a change of 0.70 eV, against a bar of 0.35 and 1.42 for predicting no change", "least_change_taken_as_resolved": "0.95 eV"}}}, "known_limit": "Our DFT code often warns that a k-mesh, which is shifted off Γ, lacks the crystal's symmetry. For 107 bulk crystals with that warning, the HSE06 gaps were within 0.1 eV of VASP's. Its effect on the slabs is untested.", "warnings": ["Nothing tests how far the two crystals would react in time, or whether this interface could be grown. Other faces, endings or oxygen contents can give very different values."], "caution": "Some of these results are doubtful; see the notes after them.", "substrate": {"formula": "SiO2", "space_group": "I-42d", "lattice_lengths_A": [4.886, 4.886, 7.298], "face": "(110)", "cells_in_the_ending": 1, "outer_planes_before_relaxing": "O, Si at 0.5 Å, O at 1.0 Å, O at 1.7 Å", "on_the_relaxed_bare_face": "each element's outermost atom lies at a depth of 0.0 Å for O and 1.2 Å for Si", "hse06_gap_eV": 7.83, "r2scan_rvv10_gap_without_spin_orbit_coupling_eV": 6.53, "spin_orbit_coupling_included": false, "bare_ionisation_energy_eV": 9.67, "bare_electron_affinity_eV": 1.84}, "film": {"formula": "Ca4As2O", "space_group": "I4/mmm", "lattice_lengths_A": [4.53, 4.53, 15.358], "face": "(001)", "cells_in_the_ending": 1, "outer_planes_before_relaxing": "Ca, As at 0.5 Å, Ca₂O at 2.6 Å", "on_the_relaxed_bare_face": "each element's outermost atom lies at a depth of 0.0 Å for Ca, 0.4 Å for As and 2.5 Å for O", "note": "The lattice lengths are the unstrained crystal's, and the bare levels the strained film's.", "hse06_gap_eV": 1.86, "r2scan_rvv10_gap_without_spin_orbit_coupling_eV": 1.55, "spin_orbit_coupling_included": true, "bare_ionisation_energy_eV": 3.83, "bare_electron_affinity_eV": 1.97}, "fit": "5 cells of Ca₄As₂O(001) on 4 of SiO₂(110), with [120] along [1-11], in 100.8 Å² and 237 atoms; the film is strained by +1.9% and −3.5% in the plane and +0.6% along its normal", "values": {"valence_offset_eV": 4.31, "conduction_offset_eV": -1.66, "work_of_separation_J_per_m2": 0.5, "shortest_distance_across_A": 2.05, "interface_dipole_eV": -1.53, "alignment": "straddling (type I), with the lower conduction edge in Ca₄As₂O and the higher valence edge in Ca₄As₂O"}, "standard_errors": {}, "definitions": {"valence_offset_eV": "The film's valence edge less the substrate's.", "conduction_offset_eV": "The film's conduction edge less the substrate's.", "work_of_separation_J_per_m2": "The energy to part the interface into two relaxed slabs, with the film still strained.", "shortest_distance_across_A": "The shortest distance between an atom of the substrate and one of the film.", "interface_dipole_eV": "How far joining raises the film's levels against the substrate's, from where a common vacuum level puts them."}, "search": ["the learned potential PET-MAD, with D3's dispersion, relaxed 32 placings, and has a work of separation of 1.56 J/m² for this one, against its own bare slabs", "SiO₂ ends, before relaxing and in one cell of its face, in O, Si at 0.5 Å, O at 1.0 Å, O at 1.7 Å", "Ca₄As₂O ends, before relaxing and in one cell of its face, in Ca, As at 0.5 Å, Ca₂O at 2.6 Å"], "other_endings": [], "bonding": "shortest distance across 2.05 Å (Ca–O, the film's atom first); contacts within 1.17 times their covalent radii and 0.7 Å of both atoms' shortest: Ca–O 10.9 per nm² at 2.05–2.63 Å, As–Si 4.0 per nm² at 2.34–2.43 Å", "structure": {"cell_A": [[10.05, 0.0, 0.0], [-0.55, 10.035, 0.0], [0.0, 0.0, 53.76]], "symbols": "O Si O O Si O O Si O O Si O O Si O O Si O O Si O O Si O O Si O O Si O O Si O O Si O O Si O O Si O O Si O O Si O O Si O O Si O O Si O O Si O O Si O O Si O O Si O O Si O O Si O O Si O O Si O O Si O O Si O O Si O O Si O O Si O O Si O O Si O O Si O O Si O O Si O O Si O O Si O O Si O O Si O O Si O O Si O O Si O Ca As Ca Ca O As Ca Ca As Ca Ca O As Ca Ca As Ca Ca O As Ca Ca As Ca Ca O As Ca Ca As Ca Ca O As Ca Ca As Ca Ca O As Ca Ca As Ca Ca O As Ca Ca As Ca Ca O As Ca Ca As Ca Ca O As Ca Ca As Ca Ca O As Ca Ca As Ca Ca O As Ca Ca As Ca Ca O As Ca Ca As Ca Ca O As Ca Ca As Ca Ca O As Ca Ca As Ca Ca O As Ca", "substrate_atoms": 132, "positions_from_the_learned_potential_A": [[0.73, 2.08, 6.79], [1.91, 2.48, 7.64], [2.5, 3.94, 7.92], [2.73, 1.49, 8.61], [1.98, 10.01, 9.13], [0.75, 4.74, 9.66], [3.26, 4.74, 10.36], [-0.54, 10.03, 10.89], [0.19, 1.53, 11.37], [0.05, 4.03, 12.13], [-0.14, 2.51, 12.62], [3.38, 2.24, 13.11], [0.86, 2.24, 13.85], [2.38, 2.51, 14.34], [2.56, 4.03, 14.83], [2.7, 1.53, 15.58], [2.51, 0.0, 16.07], [0.73, 4.75, 16.56], [3.24, 4.75, 17.31], [0.0, -0.0, 17.8], [0.19, 1.53, 18.29], [0.05, 4.03, 19.03], [-0.14, 2.51, 19.53], [3.35, 2.18, 19.87], [0.84, 2.04, 20.73], [2.39, 2.19, 21.15], [2.56, 3.64, 21.8], [2.89, 1.06, 22.18], [2.54, 9.73, 22.99], [0.43, 4.01, 23.31], [2.9, 4.59, 24.14], [0.89, 0.21, 24.68], [1.38, 1.68, 24.55], [0.45, 7.1, 6.79], [1.63, 7.49, 7.64], [2.22, 8.96, 7.92], [2.46, 6.5, 8.61], [2.25, 4.99, 9.13], [0.48, 9.76, 9.66], [2.99, 9.75, 10.36], [-0.26, 5.02, 10.89], [-0.09, 6.55, 11.37], [-0.22, 9.05, 12.13], [-0.41, 7.53, 12.62], [3.1, 7.26, 13.11], [0.59, 7.26, 13.85], [2.1, 7.53, 14.34], [2.29, 9.05, 14.83], [2.43, 6.54, 15.58], [2.24, 5.02, 16.07], [0.45, 9.76, 16.56], [2.96, 9.76, 17.31], [-0.27, 5.02, 17.8], [-0.09, 6.54, 18.29], [-0.22, 9.05, 19.03], [-0.41, 7.53, 19.53], [3.15, 7.02, 20.0], [0.66, 7.44, 20.72], [2.16, 7.29, 21.25], [2.87, 8.57, 21.94], [2.02, 6.09, 22.3], [1.87, 4.61, 22.86], [1.17, 9.24, 23.71], [3.69, 10.03, 24.16], [9.54, 4.59, 24.55], [-0.07, 6.1, 24.63], [5.75, 2.08, 6.79], [6.93, 2.48, 7.64], [7.52, 3.94, 7.92], [7.76, 1.49, 8.61], [7.0, 10.01, 9.13], [5.78, 4.74, 9.66], [8.29, 4.74, 10.36], [4.49, 10.03, 10.89], [5.21, 1.53, 11.37], [5.08, 4.03, 12.13], [4.89, 2.51, 12.62], [8.4, 2.24, 13.11], [5.89, 2.24, 13.85], [7.4, 2.51, 14.34], [7.59, 4.03, 14.83], [7.72, 1.53, 15.58], [7.54, -0.0, 16.07], [5.75, 4.75, 16.56], [8.26, 4.75, 17.31], [5.03, -0.0, 17.8], [5.21, 1.53, 18.29], [5.08, 4.03, 19.03], [4.89, 2.51, 19.53], [8.38, 2.46, 20.07], [5.86, 2.09, 20.76], [7.31, 2.57, 21.28], [7.0, 4.08, 21.82], [7.91, 1.65, 22.48], [8.03, 0.22, 23.2], [5.52, 5.15, 23.98], [7.93, 4.44, 24.17], [5.41, 1.03, 24.71], [5.15, 2.54, 24.41], [5.48, 7.1, 6.79], [6.66, 7.49, 7.64], [7.25, 8.96, 7.92], [7.48, 6.5, 8.61], [7.28, 4.99, 9.13], [5.5, 9.76, 9.66], [8.01, 9.75, 10.36], [4.76, 5.02, 10.89], [4.94, 6.55, 11.37], [4.8, 9.05, 12.13], [4.61, 7.53, 12.62], [8.13, 7.26, 13.11], [5.61, 7.26, 13.85], [7.13, 7.53, 14.34], [7.31, 9.05, 14.83], [7.45, 6.54, 15.58], [7.26, 5.02, 16.07], [5.48, 9.76, 16.56], [7.99, 9.76, 17.31], [4.75, 5.02, 17.8], [4.94, 6.54, 18.29], [4.8, 9.05, 19.03], [4.61, 7.53, 19.53], [8.17, 7.34, 20.19], [5.64, 7.41, 20.78], [7.12, 7.61, 21.39], [7.35, 9.07, 22.12], [7.31, 6.54, 22.59], [6.89, 5.08, 23.07], [6.83, 0.25, 24.33], [9.32, 0.06, 24.22], [4.05, 5.68, 24.61], [3.87, 7.2, 24.33], [2.42, 2.42, 46.97], [1.03, 9.44, 46.56], [0.46, 1.41, 44.43], [3.53, 0.41, 44.45], [2.42, 2.42, 44.49], [1.03, 9.44, 42.32], [2.42, 2.42, 41.79], [1.03, 9.44, 39.37], [2.42, 2.42, 38.84], [3.53, 0.41, 36.71], [0.46, 1.42, 36.72], [1.03, 9.44, 36.71], [0.19, 6.43, 34.59], [1.03, 9.44, 34.06], [2.42, 2.42, 31.64], [1.03, 9.44, 31.11], [0.46, 1.5, 28.86], [3.47, 0.4, 29.05], [2.42, 2.43, 29.29], [0.87, 9.55, 26.91], [-0.05, 6.82, 26.55], [4.1, 8.44, 46.97], [3.26, 5.43, 46.56], [2.14, 7.44, 44.43], [5.21, 6.43, 44.45], [4.1, 8.44, 44.49], [3.26, 5.43, 42.32], [4.1, 8.44, 41.79], [3.26, 5.43, 39.37], [4.1, 8.44, 38.84], [5.21, 6.43, 36.71], [2.14, 7.44, 36.72], [3.26, 5.43, 36.71], [2.42, 2.42, 34.59], [3.26, 5.43, 34.06], [4.1, 8.44, 31.64], [3.26, 5.43, 31.11], [2.18, 7.41, 29.05], [5.28, 6.42, 29.06], [4.07, 8.44, 29.24], [3.62, 5.34, 26.95], [2.92, 2.72, 25.55], [8.56, 0.41, 46.97], [7.17, 7.43, 46.56], [6.05, 9.44, 44.43], [9.12, 8.44, 44.45], [8.56, 0.41, 44.49], [7.17, 7.44, 42.32], [8.56, 0.41, 41.79], [7.17, 7.44, 39.37], [8.56, 0.41, 38.84], [9.12, 8.44, 36.71], [6.05, 9.44, 36.72], [7.17, 7.44, 36.71], [6.33, 4.43, 34.59], [7.17, 7.44, 34.06], [8.56, 0.41, 31.64], [7.17, 7.44, 31.11], [6.04, 9.38, 29.11], [9.08, 8.48, 29.14], [8.54, 0.45, 29.04], [7.1, 7.46, 27.0], [6.41, 4.0, 25.9], [0.19, 6.43, 46.97], [9.4, 3.42, 46.56], [8.28, 5.43, 44.43], [1.3, 4.43, 44.45], [0.19, 6.43, 44.49], [9.4, 3.42, 42.32], [0.19, 6.43, 41.79], [9.4, 3.42, 39.37], [0.19, 6.43, 38.84], [1.3, 4.43, 36.71], [8.28, 5.43, 36.72], [9.4, 3.42, 36.71], [8.56, 0.41, 34.59], [9.4, 3.42, 34.06], [0.19, 6.43, 31.64], [9.4, 3.42, 31.11], [8.24, 5.44, 28.96], [1.33, 4.42, 28.95], [0.2, 6.45, 29.01], [9.43, 3.48, 26.72], [8.32, 0.21, 26.4], [6.33, 4.43, 46.97], [5.49, 1.41, 46.56], [4.37, 3.42, 44.43], [7.44, 2.42, 44.45], [6.33, 4.42, 44.49], [5.49, 1.42, 42.32], [6.33, 4.43, 41.79], [5.49, 1.41, 39.37], [6.33, 4.43, 38.84], [7.44, 2.42, 36.71], [4.37, 3.42, 36.72], [5.49, 1.42, 36.71], [4.1, 8.44, 34.59], [5.49, 1.42, 34.06], [6.33, 4.43, 31.64], [5.49, 1.42, 31.11], [4.39, 3.39, 29.03], [7.45, 2.43, 29.08], [6.34, 4.38, 29.3], [5.47, 1.18, 27.06], [4.19, 8.33, 26.11]], "relaxed_positions_A": [[0.73, 2.08, 6.79], [1.91, 2.48, 7.64], [2.5, 3.94, 7.92], [2.73, 1.49, 8.61], [1.98, 10.01, 9.13], [0.75, 4.74, 9.66], [3.26, 4.74, 10.36], [-0.54, 10.03, 10.89], [0.19, 1.53, 11.37], [0.05, 4.03, 12.13], [-0.14, 2.51, 12.62], [3.38, 2.24, 13.11], [0.86, 2.24, 13.85], [2.38, 2.51, 14.34], [2.56, 4.03, 14.83], [2.7, 1.53, 15.58], [2.51, 0.0, 16.07], [0.73, 4.75, 16.56], [3.24, 4.75, 17.31], [0.0, 0.0, 17.8], [0.19, 1.53, 18.29], [0.05, 4.03, 19.03], [-0.14, 2.51, 19.53], [3.34, 2.18, 19.85], [0.84, 2.04, 20.72], [2.39, 2.18, 21.14], [2.57, 3.64, 21.78], [2.9, 1.04, 22.14], [2.54, 9.72, 22.98], [0.42, 3.98, 23.27], [2.91, 4.57, 24.12], [0.91, 0.22, 24.67], [1.43, 1.69, 24.5], [0.45, 7.1, 6.79], [1.63, 7.49, 7.64], [2.22, 8.96, 7.92], [2.46, 6.5, 8.61], [2.25, 4.99, 9.13], [0.48, 9.76, 9.66], [2.99, 9.75, 10.36], [-0.26, 5.02, 10.89], [-0.09, 6.55, 11.37], [-0.22, 9.05, 12.13], [-0.41, 7.53, 12.62], [3.1, 7.26, 13.11], [0.59, 7.26, 13.85], [2.1, 7.53, 14.34], [2.29, 9.05, 14.83], [2.43, 6.54, 15.58], [2.24, 5.02, 16.07], [0.45, 9.76, 16.56], [2.96, 9.76, 17.31], [-0.27, 5.02, 17.8], [-0.09, 6.54, 18.29], [-0.22, 9.05, 19.03], [-0.41, 7.53, 19.53], [3.15, 7.02, 19.99], [0.66, 7.43, 20.71], [2.17, 7.28, 21.25], [2.88, 8.56, 21.93], [2.02, 6.07, 22.28], [1.87, 4.59, 22.86], [1.17, 9.24, 23.68], [3.7, 10.03, 24.14], [9.56, 4.54, 24.54], [-0.03, 6.05, 24.63], [5.75, 2.08, 6.79], [6.93, 2.48, 7.64], [7.52, 3.94, 7.92], [7.76, 1.49, 8.61], [7.0, 10.01, 9.13], [5.78, 4.74, 9.66], [8.29, 4.74, 10.36], [4.49, 10.03, 10.89], [5.21, 1.53, 11.37], [5.08, 4.03, 12.13], [4.89, 2.51, 12.62], [8.4, 2.24, 13.11], [5.89, 2.24, 13.85], [7.4, 2.51, 14.34], [7.59, 4.03, 14.83], [7.72, 1.53, 15.58], [7.54, 0.0, 16.07], [5.75, 4.75, 16.56], [8.26, 4.75, 17.31], [5.03, 0.0, 17.8], [5.21, 1.53, 18.29], [5.08, 4.03, 19.03], [4.89, 2.51, 19.53], [8.37, 2.45, 20.05], [5.86, 2.09, 20.75], [7.32, 2.57, 21.27], [7.02, 4.08, 21.8], [7.91, 1.64, 22.46], [8.04, 0.21, 23.19], [5.51, 5.14, 23.96], [7.93, 4.44, 24.16], [5.43, 1.02, 24.71], [5.18, 2.54, 24.35], [5.48, 7.1, 6.79], [6.66, 7.49, 7.64], [7.25, 8.96, 7.92], [7.48, 6.5, 8.61], [7.28, 4.99, 9.13], [5.5, 9.76, 9.66], [8.01, 9.75, 10.36], [4.76, 5.02, 10.89], [4.94, 6.55, 11.37], [4.8, 9.05, 12.13], [4.61, 7.53, 12.62], [8.13, 7.26, 13.11], [5.61, 7.26, 13.85], [7.13, 7.53, 14.34], [7.31, 9.05, 14.83], [7.45, 6.54, 15.58], [7.26, 5.02, 16.07], [5.48, 9.76, 16.56], [7.99, 9.76, 17.31], [4.75, 5.02, 17.8], [4.94, 6.54, 18.29], [4.8, 9.05, 19.03], [4.61, 7.53, 19.53], [8.17, 7.33, 20.18], [5.65, 7.4, 20.78], [7.13, 7.61, 21.39], [7.37, 9.07, 22.1], [7.32, 6.54, 22.58], [6.89, 5.07, 23.07], [6.83, 0.23, 24.31], [9.33, 0.08, 24.21], [4.05, 5.67, 24.61], [3.87, 7.2, 24.31], [2.41, 2.41, 46.97], [1.02, 9.43, 46.56], [0.45, 1.4, 44.42], [3.52, 0.4, 44.44], [2.41, 2.41, 44.49], [1.02, 9.43, 42.32], [2.41, 2.41, 41.78], [1.02, 9.43, 39.36], [2.41, 2.41, 38.83], [3.53, 0.4, 36.71], [0.46, 1.4, 36.71], [1.02, 9.43, 36.71], [0.18, 6.42, 34.59], [1.02, 9.43, 34.06], [2.41, 2.41, 31.64], [1.02, 9.43, 31.1], [0.47, 1.47, 28.87], [3.47, 0.4, 29.05], [2.41, 2.42, 29.28], [0.88, 9.54, 26.88], [-0.07, 6.8, 26.53], [4.09, 8.43, 46.97], [3.25, 5.41, 46.56], [2.13, 7.42, 44.42], [5.2, 6.42, 44.44], [4.09, 8.43, 44.49], [3.25, 5.42, 42.32], [4.09, 8.43, 41.78], [3.25, 5.42, 39.36], [4.09, 8.43, 38.83], [5.21, 6.42, 36.71], [2.14, 7.43, 36.71], [3.25, 5.42, 36.71], [2.41, 2.41, 34.59], [3.25, 5.42, 34.06], [4.09, 8.43, 31.64], [3.25, 5.42, 31.1], [2.17, 7.4, 29.05], [5.28, 6.41, 29.05], [4.06, 8.43, 29.22], [3.62, 5.33, 26.93], [2.97, 2.7, 25.53], [8.55, 0.4, 46.97], [7.16, 7.42, 46.56], [6.04, 9.43, 44.42], [9.11, 8.43, 44.44], [8.55, 0.4, 44.49], [7.16, 7.42, 42.32], [8.55, 0.4, 41.78], [7.16, 7.42, 39.36], [8.55, 0.4, 38.83], [9.12, 8.43, 36.71], [6.05, 9.43, 36.71], [7.16, 7.43, 36.71], [6.32, 4.41, 34.59], [7.16, 7.42, 34.06], [8.55, 0.4, 31.64], [7.16, 7.42, 31.1], [6.04, 9.37, 29.09], [9.07, 8.46, 29.12], [8.54, 0.44, 29.01], [7.1, 7.45, 26.99], [6.42, 4.0, 25.9], [0.18, 6.42, 46.97], [9.39, 3.41, 46.56], [8.27, 5.42, 44.42], [1.29, 4.41, 44.44], [0.18, 6.42, 44.49], [9.39, 3.41, 42.32], [0.18, 6.42, 41.78], [9.39, 3.41, 39.36], [0.18, 6.42, 38.83], [1.3, 4.41, 36.71], [8.28, 5.42, 36.71], [9.39, 3.41, 36.71], [8.55, 0.4, 34.59], [9.39, 3.41, 34.06], [0.18, 6.42, 31.64], [9.39, 3.41, 31.1], [8.24, 5.43, 28.94], [1.32, 4.4, 28.94], [0.19, 6.44, 28.98], [9.4, 3.46, 26.71], [8.32, 0.2, 26.39], [6.32, 4.42, 46.97], [5.48, 1.4, 46.56], [4.36, 3.41, 44.42], [7.43, 2.41, 44.44], [6.32, 4.41, 44.49], [5.48, 1.4, 42.32], [6.32, 4.41, 41.78], [5.48, 1.4, 39.36], [6.32, 4.41, 38.83], [7.44, 2.41, 36.71], [4.37, 3.41, 36.71], [5.48, 1.4, 36.71], [4.09, 8.43, 34.59], [5.48, 1.4, 34.06], [6.32, 4.41, 31.64], [5.48, 1.4, 31.1], [4.38, 3.39, 29.04], [7.44, 2.42, 29.08], [6.34, 4.37, 29.28], [5.48, 1.19, 27.04], [4.18, 8.32, 26.09]], "largest_force_eV_per_A": 0.025}, "notes_on_the_results": {"warnings": ["The joined cell has rearranged, moving an atom of O in SiO₂ by 1.5 Å, and another search could end elsewhere.", "The crystals have begun to react or mix, and the values include that. These atoms have lost at least half of their shortest bonds to their own crystal, and are bonded to the other: 1 Ca of Ca₄As₂O (from O to O).", "Alone, the slab of SiO₂ has rearranged, moving an atom of O by 2.7 Å. Its bare levels are that slab's, and the work is measured against it.", "The method joins the film to the table's slab again only where under 0.5 J/m² of work is left, so this joined cell is the search's own, and may not be the lowest. A lower one would have a higher work, and could have another line-up and dipole.", "The comparison with measurements had each search's own bare slabs and joined cell, so it doesn't test a work that is found this way."]}, "run_times": ["structure search with the learned potential PET-MAD and D3 (237 atoms): 715 s on 16 vCPUs (AMD EPYC).", "r²SCAN+rVV10 potentials and edges of a bulk crystal in our DFT code, 2 runs (6 to 7 atoms): 5 to 6 s each on 16 vCPUs (AMD EPYC).", "HSE06 band edges of a bulk crystal in our DFT code, 2 runs (6 to 7 atoms): 8 to 9 s each on 16 vCPUs (AMD EPYC).", "r²SCAN+rVV10 relaxation of a slab in our DFT code, 3 runs (105 to 237 atoms): 64 to 931 s each on 16 vCPUs (Intel Xeon).", "r²SCAN+rVV10 single point of a slab in our DFT code, 3 runs (105 to 237 atoms): 43 to 726 s each on 16 vCPUs (AMD EPYC, Intel Xeon).", "r²SCAN+rVV10 single point of the table's slab in our DFT code (132 atoms): 24 s on 16 vCPUs (AMD EPYC).", "HSE06 band edges of SiO₂, at listed points and over the zone, in our DFT code (6 atoms): 9 s on 16 vCPUs (AMD EPYC).", "HSE06 band edges of Ca₄As₂O, at listed points and over the zone, in our DFT code (7 atoms): 11 s on 16 vCPUs (AMD EPYC)."]}